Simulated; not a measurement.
{"series": "Adsorption of the fluoromethanes on α-cristobalite SiO₂(101) with 4.9 Si–CH₃ per nm²", "what_changes": "the number of F", "about": "These values are gathered from the members' own records, and the series may have further members that aren't given here. A pair of members is compared in the methods that have both. The methods disagree on it if two put it in opposite orders, each by more than any stated margin, and it's otherwise too close to tell if one is within that margin. Signs are counted likewise. A percentage is null where the mean size is within the margin. Agreement between methods doesn't show that they're right.", "quantities": [{"quantity": "adsorption energy, in eV", "methods_and_checks": ["Plane-wave PAW DFT, with one adsorbate in a periodic slab's cell. A learned potential proposed the poses, r²SCAN+rVV10 relaxed the best, and the other functionals took its lowest structure, which they relaxed again on metals and left as it was elsewhere, so another form may be lower in them. Each value is for the lowest structure found in which the adsorbate stays whole, counted from the clean slab and the free adsorbate, and is negative for binding. A member that reacted in every start, or in effect in its lowest structure, is missing. Reactions weren't searched for and no barrier was calculated, so a member with no remark on a lower product may be only metastable too. Members can also differ in their cell, as each one's coverage shows, and unlike surfaces in their slab's thickness and in how fully they're ended."], "members": [{"member": "CH4", "note": "0.6 per nm²; no bond to the surface; its class is unchecked against measurements", "r²SCAN+rVV10": -0.13, "rev-vdW-DF2": -0.12, "RPBE-D3": -0.17, "HSE06-D3": -0.15, "ωB97M-V": -0.15}, {"member": "CHF3", "note": "0.6 per nm²; no bond to the surface; its class is unchecked against measurements", "r²SCAN+rVV10": -0.28, "rev-vdW-DF2": -0.23, "RPBE-D3": -0.24, "HSE06-D3": -0.24, "ωB97M-V": -0.28}, {"member": "CF4", "note": "0.6 per nm²; no bond to the surface; its class is unchecked against measurements", "r²SCAN+rVV10": -0.2, "rev-vdW-DF2": -0.13, "RPBE-D3": -0.12, "HSE06-D3": -0.11, "ωB97M-V": -0.19}], "agreement": {"margin": 0.05, "all methods": {"on_each_member's_sign": {"agree": 3, "disagree": 0}, "on_each_pair's_order": {"agree": 2, "disagree": 0, "too_close_to_tell": 1}}, "rev-vdW-DF2 against r²SCAN+rVV10": {"on_each_member's_sign": {"agree": 3, "disagree": 0}, "on_each_pair's_order": {"agree": 2, "disagree": 0, "too_close_to_tell": 1}, "mean_difference": 0.0433, "mean_absolute_difference_as_percent_of_the_mean_size": 21.3, "mean_absolute_difference_in_changes_between_members_as_percent_of_their_mean_size": 40.0}, "RPBE-D3 against r²SCAN+rVV10": {"on_each_member's_sign": {"agree": 3, "disagree": 0}, "on_each_pair's_order": {"agree": 2, "disagree": 0, "too_close_to_tell": 1}, "mean_difference": 0.0267, "mean_absolute_difference_as_percent_of_the_mean_size": 26.2, "mean_absolute_difference_in_changes_between_members_as_percent_of_their_mean_size": 80.0}, "HSE06-D3 against r²SCAN+rVV10": {"on_each_member's_sign": {"agree": 3, "disagree": 0}, "on_each_pair's_order": {"agree": 2, "disagree": 0, "too_close_to_tell": 1}, "mean_difference": 0.0367, "mean_absolute_difference_as_percent_of_the_mean_size": 24.6, "mean_absolute_difference_in_changes_between_members_as_percent_of_their_mean_size": 73.3}, "ωB97M-V against r²SCAN+rVV10": {"on_each_member's_sign": {"agree": 3, "disagree": 0}, "on_each_pair's_order": {"agree": 2, "disagree": 0, "too_close_to_tell": 1}, "mean_difference": -0.00333, "mean_absolute_difference_as_percent_of_the_mean_size": 4.9, "mean_absolute_difference_in_changes_between_members_as_percent_of_their_mean_size": 20.0}}}]}